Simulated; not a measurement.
{"property": "nucleation of a metal on a surface: a small cluster, flat against heaped", "metal": "Cu", "atoms": 6, "substrate": "Cu(100)", "series": ["Cu clusters on Cu(100), by the number of atoms", "Clusters of 6 atoms on Cu(100), by the metal", "Clusters of 6 Cu atoms, by the substrate"], "slab": "The slab was cut from the bulk crystal, and its lowest 32 atoms are held. Its cell has 80 atoms.", "method": "Plane-wave PAW DFT, with a dipole correction, a 3×3 k-mesh and 0.15 eV of Gaussian smearing, from which the energies are extrapolated to none. r²SCAN+rVV10 (cutoff 450 eV) chose the structures. RPBE (420 eV) and PBEsol (420 eV) relaxed those again wherever they give a value, with no wider search. Each of these has its own lattice constant. In the DFT code each final energy had a search for lower electronic states with collinear spins, which doesn't try every magnetic order. There is no spin–orbit, zero-point or thermal term, and no vibrations were calculated. The free atom is in each method's lowest state, which needn't be the real atom's.", "search": "The learned potentials PET-MAD-S v1.6.0 and PET-OMat-S v1.0.0 (with D3) relaxed 200 random, grown and altered starts, and any that split or came within 4.3 Å of its periodic image was dropped. r²SCAN+rVV10 at 450 eV on a 2×2 k-mesh shifted off Γ began to relax 15 of their low structures, and went on with 2, of which 2 had the full settings. A potential also chose some of the relaxations' steps, but every structure here ends on DFT's own forces (at most 0.06 eV/Å, or 0.08 in the other relaxed methods).", "definitions": "A cluster is heaped if an atom sits on top of others, or stands over 1.2 Å above one and clearly further from the slab, so an upright one counts. Any other is called flat, and can be tilted, puckered or even three-dimensional. Either may be a saddle. One under which a bond of the slab has parted counts apart, as reacted. Reactions, alloying and defects weren't searched for. But for their difference, the energies are of the lower of flat and heaped, and a positive binding is a gain.", "known_errors": "This method missed our own marks against measurements. In r²SCAN+rVV10, dimers' binding on metals had a median error of 47% (0.09 eV; always guessing the measured median gives 34%), too strong in 6 of 14, with the right sign in 10 of 11 changes over 0.1 eV. Lone atoms' binding, nearly all on metals, had a median error of 26% (0.53 eV; always guessing the measured median gives 15%), too strong in 21 of 26, with the right sign in 48 of 62 changes over 0.1 eV. Whether the flat cluster of six is the lower gave the observed wetting in 50 of 59 pairs, and wrongly said 'wets' in 9 and 'does not wet' in 0, while guessing that metals alone are wetted gets 50. No nitride, silica or passivated face was among these. A search of twice the effort from another seed, on 25 random pairs of this sort, ended over 0.1 eV lower for 8 of 129 structures and as much higher for 1 (by at most 1.2 eV, or 11% of that one's binding against free atoms). It found 6 forms that the first hadn't, and missed 3. With a denser mesh (and a metal one layer thicker) or a wider sheet, the binding per atom of 12 clusters of four against free atoms moved by at most 0.09 eV (2%). Heaped less flat moved by at most 0.11 eV (10% of its mean size), but for one case whose new search missed the lowest heap, by 2.0 eV.", "doubts": ["Some of these results are doubtful; see the notes after them."], "energies_eV": {"heaped less flat, for the whole cluster (positive if flat is lower)": {"r²SCAN+rVV10": 0.76, "RPBE": 0.54, "PBEsol": 0.73}, "binding per atom, against lone adatoms": {"r²SCAN+rVV10": 0.39, "RPBE": 0.3, "PBEsol": 0.39}, "binding of the last atom, against a lone adatom": {"r²SCAN+rVV10": 0.59, "RPBE": 0.46, "PBEsol": 0.6}, "energy per atom over the bulk metal": {"r²SCAN+rVV10": 0.34, "RPBE": 0.25, "PBEsol": 0.32}, "binding per atom, against free atoms": {"r²SCAN+rVV10": 3.8, "RPBE": 2.79, "PBEsol": 3.75}, "binding against two clusters, of 4 and 2 atoms": {"r²SCAN+rVV10": 0.61, "RPBE": 0.46, "PBEsol": 0.6}, "binding against two clusters, of 3 and 3 atoms": {"r²SCAN+rVV10": 0.72, "RPBE": 0.51, "PBEsol": 0.72}}, "agreement_on_the_sign": {"heaped less flat, for the whole cluster (positive if flat is lower)": "all 3 methods agree", "binding per atom, against lone adatoms": "all 3 methods agree"}, "structures_in_r²SCAN+rVV10": {"surface_cell_ang": [[10.07, 0.0], [0.0, 10.07]], "flat": {"shape": "planar", "raised_atoms": 0, "distances_between_neighbours_ang": [2.46, 2.46, 2.47, 2.47, 2.47, 2.47, 2.47], "each_atom's_nearest_in_the_slab_ang": ["Cu 2.45, Cu 2.45, Cu 2.46, Cu 2.46", "Cu 2.40, Cu 2.42, Cu 2.43, Cu 2.45", "Cu 2.40, Cu 2.42, Cu 2.43, Cu 2.45", "Cu 2.40, Cu 2.42, Cu 2.43, Cu 2.45", "Cu 2.45, Cu 2.45, Cu 2.46, Cu 2.46", "Cu 2.40, Cu 2.42, Cu 2.43, Cu 2.45"], "heights_over_the_clean_slab's_highest_atom_but_H_ang": [1.67, 1.65, 1.65, 1.65, 1.67, 1.65], "largest_move_of_a_slab_atom_but_H_ang": 0.08, "bader_charge_e": -0.12, "atoms'_Hirshfeld_moments_muB": [0.0, 0.0, 0.0, 0.0, 0.0, 0.0], "moment_of_the_cell_muB": 0.0, "work_function_eV": 4.39, "binding_within_the_cluster_lifted_off_and_frozen_eV": 10.16, "binding_of_that_frozen_cluster_to_the_slab_eV": 12.64, "distance_to_its_periodic_image_ang": 5.1, "atoms_from_its_middle_ang": ["Cu 0.00 1.23 0.01", "Cu 2.47 1.23 -0.01", "Cu -2.46 1.23 -0.01", "Cu -2.47 -1.23 -0.01", "Cu 0.00 -1.23 0.01", "Cu 2.46 -1.23 -0.01"], "nearest_slab_atoms_ang": ["Cu 1.27 0.00 -1.68", "Cu -1.27 0.00 -1.68", "Cu -1.26 -2.58 -1.61", "Cu 1.26 -2.58 -1.61", "Cu 1.26 2.58 -1.61", "Cu -1.26 2.58 -1.61", "Cu -3.82 0.00 -1.61", "Cu 3.82 0.00 -1.61", "Cu -3.78 -2.53 -1.61", "Cu 3.78 2.53 -1.61", "Cu 3.78 -2.53 -1.61", "Cu -3.78 2.53 -1.61"]}, "heaped": {"shape": "three-dimensional", "raised_atoms": 1, "distances_between_neighbours_ang": [2.38, 2.38, 2.38, 2.39, 2.44, 2.49, 2.5, 2.5, 2.51], "each_atom's_nearest_in_the_slab_ang": ["Cu 2.43, Cu 2.43, Cu 2.43, Cu 2.44", "Cu 2.43, Cu 2.43, Cu 2.43, Cu 2.44", "Cu 3.30", "Cu 2.43, Cu 2.47, Cu 2.47, Cu 2.48", "Cu 2.38, Cu 2.40, Cu 2.43, Cu 2.44", "Cu 2.42, Cu 2.44, Cu 2.45, Cu 2.46"], "heights_over_the_clean_slab's_highest_atom_but_H_ang": [1.65, 1.65, 3.25, 1.67, 1.64, 1.65], "largest_move_of_a_slab_atom_but_H_ang": 0.08, "bader_charge_e": -0.06, "atoms'_Hirshfeld_moments_muB": [0.0, 0.0, 0.0, 0.0, 0.0, 0.0], "moment_of_the_cell_muB": 0.0, "work_function_eV": 4.26, "binding_within_the_cluster_lifted_off_and_frozen_eV": 10.76, "binding_of_that_frozen_cluster_to_the_slab_eV": 11.28, "distance_to_its_periodic_image_ang": 5.1, "atoms_from_its_middle_ang": ["Cu -1.46 -1.87 -0.27", "Cu 1.04 -1.87 -0.27", "Cu -0.21 -0.62 1.33", "Cu 1.05 0.64 -0.25", "Cu 1.03 3.08 -0.28", "Cu -1.45 0.63 -0.27"], "nearest_slab_atoms_ang": ["Cu -0.24 1.93 -1.92", "Cu 2.37 1.88 -1.87", "Cu -0.22 4.41 -1.89", "Cu 2.37 -0.64 -1.89", "Cu -0.21 -0.64 -1.96", "Cu -2.79 -0.62 -1.88", "Cu -2.74 -3.16 -1.88", "Cu 2.32 -3.17 -1.88", "Cu 2.31 4.41 -1.87", "Cu -2.75 1.90 -1.90", "Cu -0.21 -3.22 -1.88", "Cu -1.48 -1.90 -3.66", "Cu 1.06 -1.91 -3.66", "Cu 1.06 3.15 -3.67", "Cu -1.47 0.63 -3.66"]}}, "lone_adatom": {"binding_against_the_free_atom_eV": {"r²SCAN+rVV10": 3.41, "RPBE": 2.49, "PBEsol": 3.36}, "in_r²SCAN+rVV10": {"each_atom's_nearest_in_the_slab_ang": ["Cu 2.38, Cu 2.38, Cu 2.38, Cu 2.38"], "heights_over_the_clean_slab's_highest_atom_but_H_ang": [1.57], "largest_move_of_a_slab_atom_but_H_ang": 0.04, "bader_charge_e": -0.02, "atoms'_Hirshfeld_moments_muB": [0.0], "moment_of_the_cell_muB": 0.0, "work_function_eV": 4.44}}, "free_atom's_unpaired_electrons": {"r²SCAN+rVV10": 1.0, "RPBE": 1.0, "PBEsol": 1.0}, "bulk_metal_cohesive_energy_eV": {"r²SCAN+rVV10": 4.14, "RPBE": 3.04, "PBEsol": 4.08}, "clean_slab_in_r²SCAN+rVV10": {"work_function_eV": 4.6}, "other_runs": "Those of the lone adatom, the clean slab and the other references are in this pair's record of two atoms, and each smaller cluster's in its own.", "notes_on_the_results": {"doubts": ["With 4, 5 and 6 Cu a learned potential gave a lower structure that came too near its periodic image, such as an endless chain, so a larger cell may hold a lower and longer shape."]}, "run_times": ["search for a cluster's structures on the learned potential PET-MAD-S v1.6.0 (86 atoms): 1,038 s on 8 vCPUs (AMD EPYC).", "search for a cluster's structures on the learned potential PET-OMat-S v1.0.0 (86 atoms): 422 s on 8 vCPUs (AMD EPYC).", "r²SCAN+rVV10 points of a first look at a cluster (first steps chosen on PET-MAD-S v1.6.0, corrected to them), in the DFT code, 8 runs (86 atoms): 96 to 271 s each on 8 vCPUs (AMD EPYC, Intel Xeon).", "r²SCAN+rVV10 points of a first look at a cluster (first steps chosen on PET-OMat-S v1.0.0, corrected to them), in the DFT code, 7 runs (86 atoms): 102 to 333 s each on 8 vCPUs (AMD EPYC, Intel Xeon).", "r²SCAN+rVV10 points that relax a cluster, with the search for lower states (first steps chosen on PET-MAD-S v1.6.0, corrected to them), in the DFT code (86 atoms): 603 s on 16 vCPUs (AMD EPYC).", "r²SCAN+rVV10 points that relax a cluster, with the search for lower states (first steps chosen on PET-OMat-S v1.0.0, corrected to them), in the DFT code (86 atoms): 712 s on 16 vCPUs (Intel Xeon).", "RPBE points that relax a cluster, with the search for lower states (first steps chosen on PET-MAD-S v1.6.0, corrected to them), in the DFT code (86 atoms): 258 s on 16 vCPUs (AMD EPYC).", "PBEsol points that relax a cluster, with the search for lower states (first steps chosen on PET-MAD-S v1.6.0, corrected to them), in the DFT code (86 atoms): 379 s on 16 vCPUs (AMD EPYC).", "r²SCAN+rVV10 single points of a cluster lifted off its slab, with the search for lower states, in the DFT code, 2 runs (6 atoms): 154 to 177 s each on 8 vCPUs (Intel Xeon).", "RPBE points that relax a cluster, with the search for lower states (first steps chosen on PET-OMat-S v1.0.0, corrected to them), in the DFT code (86 atoms): 281 s on 16 vCPUs (Intel Xeon).", "PBEsol points that relax a cluster, with the search for lower states (first steps chosen on PET-OMat-S v1.0.0, corrected to them), in the DFT code (86 atoms): 408 s on 16 vCPUs (Intel Xeon)."]}